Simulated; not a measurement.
{"formula": "Sc2Mn5B4", "space_group": "Fmmm", "property": "magnetic ground state among collinear orders", "method": {"name": "r²SCAN", "program": "dft", "known_error": "On metals of V to Ni other than oxides and halides in our tests, it told rightly whether a magnet has a net moment or is an antiferromagnet in 82 of 96, made strong magnets' net moments 14% too large on average, and gave moments to 13 of 22 that have no magnetic order. Its competing phases and elements may have used any of our builds. Put on one zero, their energies agreed within 0.13 meV per atom in nine of ten, but about one magnetic run in fifty ended in another state."}, "notes": ["The moments are spins alone, and a site's is that within a sphere whose radius is about 0.4 of its atom's shortest bond.", "A label such as Mn1 counts that element's sites, in the structure's order.", "Moments that are too large can reverse the polarisation's sign, as they do in iron.", "In our tests r²SCAN made most magnetic metals' net moments too large, a few by over half. A weak moment can be several times too large, and even a large one may not be real."], "caution": "Some of these results are doubtful; see the notes after them.", "structure": {"cell": {"a": 4.978, "b": 9.326, "c": 10.864}, "sites": [["Sc", "8i", 0, 0, 0.3546], ["Mn", "4a", 0, 0, 0], ["Mn", "8e", 0.25, 0.25, 0], ["Mn", "8f", 0.25, 0.25, 0.25], ["B", "16m", 0, 0.1404, 0.1396]], "relaxed_in": "r²SCAN", "starting_structure": "a guess, made by putting other elements into a known structure and scaling its cell"}, "values": {"magnetic_order": "ferromagnetic", "kind_of_order_is_decided_in_this_method": true, "net_moment_μB_per_formula_unit": 8.87, "magnetisation_T": 0.82, "site_moments_μB": {"Sc": -0.21, "Mn1": 1.65, "Mn2": 2.39, "Mn3": 1.55, "B": -0.14}, "spin_polarisation_at_fermi_level_percent": -49, "list_of_orders": [{"order": "parallel spins", "energy_meV_per_magnetic_atom": 0}, {"order": "spins opposed in none of the Mn2–Mn2 pairs at 2.49 Å, none of the Mn3–Mn3 pairs at 2.49 Å and half of the Mn1–Mn2 pairs at 2.64 Å", "energy_meV_per_magnetic_atom": 48}, {"order": "spins opposed in all of the Mn2–Mn2 pairs at 2.49 Å, all of the Mn3–Mn3 pairs at 2.49 Å and half of the Mn1–Mn2 pairs at 2.64 Å", "energy_meV_per_magnetic_atom": 77}]}, "ground_state": {"method": "r²SCAN", "program": "dft", "energy_above_hull_meV_per_atom": 169}, "notes_on_the_results": {"notes": ["By their coarse meshes of k-points, the list's energies can be several meV off.", "The polarisation is averaged over about 0.1 eV, and is negative since it favours the minority spin.", "This is the lowest state found from 20 collinear starts. The list's distances and energies, per Mn, are from rougher runs with fewer k-points, on the structure relaxed from parallel spins. With the two compared states relaxed and with the full k-points, the best other state (spins opposed in all of the Mn2–Mn2 pairs at 2.49 Å, all of Mn3–Mn3 at 2.49 Å and half of Mn1–Mn2 at 2.64 Å) lies 37 meV per Mn higher. The list leaves out further states, from +82 up.", "The best other state, which lay at +77 meV per Mn in the rougher runs, has relaxed into a structure that differs from the ground state's by a strain of up to 2.9% and shifts of up to 0.11 Å. A start with parallel spins that is relaxed from there reaches no clearly lower form."]}}